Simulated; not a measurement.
{"subject": "Diffusion of B in place of Si, with one Si vacancy, along the (114)[1-10] symmetric tilt boundary of WSi2 (C11b)", "series": ["Vacancies, alone or with a guest, diffusing along the (114)[1-10] symmetric tilt boundary of WSi2 (C11b), in which the moving element changes", "Diffusion of B in place of Si, with one Si vacancy, along grain boundaries of WSi2 (C11b), in which the boundary changes"], "method": "Plane-wave PAW r²SCAN, at a cutoff of 330 eV, with no spin–orbit coupling, zero-point energy, tunnelling or entropy. The periodic cell has 144 sites and one defect, 9.1 Å from its images. Its size is fixed, as are the atoms at its second boundary, 12.0 Å away. The perfect crystal's cell has 81 sites, and meshes that are about as dense. The perfect crystal's lowest form was also relaxed in r²SCAN in a cell of 432 sites. That changes its lowest energy by -0.61 eV in r²SCAN, -0.53 eV in PBEsol and -0.51 eV in RPBE, and the segregation energies count from there. The perfect crystal's barriers are still the smaller cell's. A learned potential proposed the defect's forms and the hops between them, some of several atoms at once, within about 4.5 Å of the boundary. An optimiser of ours then relaxed on r²SCAN's forces the forms that might be lowest, and the forms and saddles of the lowest routes, aiming at 0.03 eV/Å, on 4 k-points and with a Gaussian smearing of 0.25 eV. Those runs had no spin. It passed by those of the host's hops that the potential, corrected by the case's DFT results, put about 0.3 eV or more under their route's top. For some lesser hop it found only a path that stays under the route's top, and no saddle. Hops in which atoms pass from site to site in a ring round the cell, or that take an antisite about half its width from the rest of the defect, were left out. Each relaxed hop was traced from end to end, in steps that move no atom by more than about 1 Å, so a short one may have no points but its ends and its top. No frequencies were calculated. Each energy is a single point on 29 k-points, with a search for lower electronic states, extrapolated from a smearing of 0.15 eV. There the program solves a few k-points and interpolates to the rest, and the search's trials take a coarser mesh. The other methods are such single points on r²SCAN's deciding structures, on 29 k-points, scaled to their own volume of WSi2: PBEsol (330 eV, lengths × 0.9988) and RPBE (330 eV, lengths × 1.011). Lengths, charges and moments are r²SCAN's. A route is a chain of hops that carries B on without end, at least partly along the named direction, and its migration barrier is its highest point over that defect's lowest form. A guest and its vacancy or extra atom travel together, within about half the cell's width, so routes on which they part are left out. Of the host's atoms only Si was sent from site to site, so forms and routes with antisites weren't sought, though any that turned up count. They could raise or lower the barrier. Each migration barrier counts from the lowest state in its own cell, so where the boundary binds the mover it can have a higher one than the crystal and still carry more.", "known_errors": "In random cases without a gap, a second search, twice as hard and on another potential, changed the easiest direction's value by 0.03 eV on average (2% of the mean value), and by over 0.1 eV in 4 of 32, and the other direction's by 0.02 eV on average (1% of the mean value), and by over 0.1 eV in 3 of 32. In tests, mostly of metals' grain boundaries, a new search in a cell of about twice the area changed the easiest direction's value by 0.15 eV on average (8% of the mean value), and by over 0.1 eV in 7 of 12, and the other direction's by 0.13 eV on average (6% of the mean value), and by over 0.1 eV in 3 of 11. One ordered boundary or interface at 0 K isn't a real one, which is more disordered and has many routes. In MoSi2 and WSi2 a defect's energy can converge slowly with the cell's size. So a weak binding's sign may differ at a lower coverage. ", "lab_check": "Too few measurements could be compared to pass or fail our migration barriers in conducting compounds. The mean error of r²SCAN was 1.56 eV for 3 loosely measured activation energies of guests in films of TiN (205% of their size, with all of ours too high). Such measurements disagree widely, and a film may have open gaps between its grains.", "clean_boundary": {"method": "r²SCAN", "crystal": "C11b", "disorientation_deg": 81.48, "energy_J_m2": 2.038, "excess_volume_A": 0.17, "work_of_separation_J_m2": 3.56, "roomiest_hole_radius_A": 2.04, "roomiest_hole_radius_in_the_bulk_A": 1.74, "repeat_in_coincidence_cells": 1, "found_by": "A search of 1,028 trials on interatomic potentials, ranked by the learned PET-MAD, varied the grains' slide, the boundary's number of atoms and its repeat, at the crystal's composition. r²SCAN relaxed the lowest candidates, and this is the lowest of those that ended soundly, or the simplest that ties with it. Another form lies within 3% of its energy."}, "in_the_perfect_crystal": [{"defect": "B in place of Si, with one Si vacancy", "searched": {"PET-MAD": {"starts": 42, "forms": 13, "paths": 46}, "r²SCAN": {"forms": 11, "paths": 2, "further_tops_looked_at": 6}}, "forms": [{"form": "A", "B": {"neighbours_A": {"W": [2.38, 2.51, 2.51, 2.57, 2.77], "Si": [2.41, 2.59, 2.62, 2.62, 2.67]}, "next_atom_beyond_those_A": 3.17, "Voronoi_volume_A3": 12.7, "from_the_nearest_Si_site_A": 0.16, "Bader_charge_e": -0.57}, "emptiest_Si_site_before_it_was_emptied": {"neighbours_A": {"Si": [2.58, 2.63, 2.63, 2.63, 2.63, 3.21, 3.21, 3.21, 3.21], "W": [2.61, 2.61, 2.61, 2.61, 2.61]}, "next_atom_beyond_those_A": 4.12, "Voronoi_volume_A3": 13.4}, "nearest_atom_to_that_site_now_A": 2.45, "B_to_that_A": 5.1, "over_the_lowest_form_eV": {"r²SCAN": 0.0}}, {"form": "B", "B": {"neighbours_A": {"W": [2.27, 2.27, 2.28, 2.28]}, "next_atom_beyond_those_A": 3.34, "Voronoi_volume_A3": 15.8, "from_the_nearest_Si_site_A": 1.29, "Bader_charge_e": -0.66}, "emptiest_Si_site_before_it_was_emptied": {"neighbours_A": {"Si": [2.58, 2.63, 2.63, 2.63, 2.63, 3.21, 3.21, 3.21, 3.21], "W": [2.61, 2.61, 2.61, 2.61, 2.61]}, "next_atom_beyond_those_A": 4.12, "Voronoi_volume_A3": 13.4}, "nearest_atom_to_that_site_now_A": 1.29, "B_to_that_A": 1.29, "over_the_lowest_form_eV": {"r²SCAN": 0.0}}, {"form": "C", "B": {"neighbours_A": {"Si": [2.4, 2.62, 2.63, 2.63, 2.63], "W": [2.5, 2.5, 2.51, 2.51, 2.76]}, "next_atom_beyond_those_A": 3.2, "Voronoi_volume_A3": 12.7, "from_the_nearest_Si_site_A": 0.15, "Bader_charge_e": -0.56}, "emptiest_Si_site_before_it_was_emptied": {"neighbours_A": {"Si": [2.58, 2.63, 2.63, 2.63, 2.63, 3.21, 3.21, 3.21, 3.21], "W": [2.61, 2.61, 2.61, 2.61, 2.61]}, "next_atom_beyond_those_A": 4.12, "Voronoi_volume_A3": 13.4}, "nearest_atom_to_that_site_now_A": 2.44, "B_to_that_A": 6.31, "over_the_lowest_form_eV": {"r²SCAN": 0.04}}, {"form": "D", "B": {"neighbours_A": {"Si": [2.41, 2.47, 2.47, 2.71, 2.71], "W": [2.44, 2.44, 2.63, 2.63, 2.75]}, "next_atom_beyond_those_A": 3.2, "Voronoi_volume_A3": 12.8, "from_the_nearest_Si_site_A": 0.2, "Bader_charge_e": -0.6}, "emptiest_Si_site_before_it_was_emptied": {"neighbours_A": {"Si": [2.58, 2.63, 2.63, 2.63, 2.63, 3.21, 3.21, 3.21, 3.21], "W": [2.61, 2.61, 2.61, 2.61, 2.61]}, "next_atom_beyond_those_A": 4.12, "Voronoi_volume_A3": 13.4}, "nearest_atom_to_that_site_now_A": 2.44, "B_to_that_A": 3.06, "over_the_lowest_form_eV": {"r²SCAN": 0.13}}, {"form": "E", "B": {"neighbours_A": {"Si": [2.09, 2.09], "W": [2.36, 2.36]}, "next_atom_beyond_those_A": 2.76, "Voronoi_volume_A3": 15.1, "from_the_nearest_Si_site_A": 1.49, "Bader_charge_e": -0.95}, "emptiest_Si_site_before_it_was_emptied": {"neighbours_A": {"Si": [2.58, 2.63, 2.63, 2.63, 2.63, 3.21, 3.21, 3.21, 3.21], "W": [2.61, 2.61, 2.61, 2.61, 2.61]}, "next_atom_beyond_those_A": 4.12, "Voronoi_volume_A3": 13.4}, "nearest_atom_to_that_site_now_A": 1.49, "B_to_that_A": 1.49, "over_the_lowest_form_eV": {"r²SCAN": 0.16}}, {"form": "F", "B": {"neighbours_A": {"Si": [2.43, 2.54, 2.54, 2.55], "W": [2.46, 2.52, 2.52, 2.62, 2.75]}, "next_atom_beyond_those_A": 3.16, "Voronoi_volume_A3": 13.7, "from_the_nearest_Si_site_A": 0.14, "Bader_charge_e": -0.57}, "emptiest_Si_site_before_it_was_emptied": {"neighbours_A": {"Si": [2.58, 2.63, 2.63, 2.63, 2.63, 3.21, 3.21, 3.21, 3.21], "W": [2.61, 2.61, 2.61, 2.61, 2.61]}, "next_atom_beyond_those_A": 4.12, "Voronoi_volume_A3": 13.4}, "nearest_atom_to_that_site_now_A": 2.44, "B_to_that_A": 2.76, "over_the_lowest_form_eV": {"r²SCAN": 0.32}}], "main_hops": [{"hop": 1, "between_forms": ["F", "E"], "atoms_that_move_A": [["B", 1.6]], "B_at_the_top": {"neighbours_A": {"W": [2.25, 2.38, 2.8], "Si": [2.38, 2.51, 2.62, 2.77]}, "next_atom_beyond_those_A": 2.91, "Voronoi_volume_A3": 15.1, "Bader_charge_e": -0.42}, "top": "A saddle that converged only to 0.21 eV/Å.", "top_over_its_two_ends_eV": {"r²SCAN": [0.08, 0.24]}, "top_over_the_lowest_form_eV": {"r²SCAN": 0.4}}, {"hop": 2, "between_forms": ["D", "F"], "atoms_that_move_A": [["Si", 2.33]], "Si_at_the_top": {"neighbours_A": {"W": [2.36, 2.44, 2.69], "Si": [2.38, 2.75, 2.88], "B": [2.58]}, "next_atom_beyond_those_A": 3.0, "Voronoi_volume_A3": 16.1, "Bader_charge_e": 0.11}, "top_over_its_two_ends_eV": {"r²SCAN": [0.57, 0.38]}, "top_over_the_lowest_form_eV": {"r²SCAN": 0.7}}], "lowest_route_in_any_direction": {"hops_in_a_repeat": 12, "repeat_A": 4.54, "highest_hop": 2, "migration_barrier_eV": {"r²SCAN": 0.7, "PBEsol": 0.69, "RPBE": 0.64}}}], "at_the_boundary": [{"defect": "B in place of Si, with one Si vacancy", "searched": {"PET-MAD": {"starts": 292, "forms": 374, "paths": 720}, "r²SCAN": {"forms": 35, "paths": 20, "further_tops_looked_at": 11}}, "forms": [{"form": "A", "B": {"height_A": 0.56, "neighbours_A": {"Si": [2.13, 2.17, 2.66], "W": [2.26, 2.28, 2.42]}, "next_atom_beyond_those_A": 2.78, "Voronoi_volume_A3": 12.2, "from_the_nearest_Si_site_A": 0.85, "Bader_charge_e": -0.93}, "emptiest_Si_site_before_it_was_emptied": {"height_A": 0.21, "neighbours_A": {"Si": [2.33, 2.33, 2.53, 2.56, 2.79, 3.0], "W": [2.45, 2.55, 2.67, 2.94]}, "next_atom_beyond_those_A": 3.39, "Voronoi_volume_A3": 13.5}, "nearest_atom_to_that_site_now_A": 1.48, "B_to_that_A": 3.78, "host_atoms_well_off_their_sites": 1, "over_the_lowest_form_eV": {"r²SCAN": 0.0}}, {"form": "B", "B": {"height_A": 0.55, "neighbours_A": {"Si": [2.15, 2.16, 2.48, 2.63], "W": [2.26, 2.3, 2.4]}, "next_atom_beyond_those_A": 2.99, "Voronoi_volume_A3": 11.7, "from_the_nearest_Si_site_A": 0.81, "Bader_charge_e": -0.93}, "emptiest_Si_site_before_it_was_emptied": {"height_A": 0.21, "neighbours_A": {"Si": [2.33, 2.33, 2.53, 2.56, 2.79, 3.0], "W": [2.45, 2.55, 2.67, 2.94]}, "next_atom_beyond_those_A": 3.39, "Voronoi_volume_A3": 13.5}, "nearest_atom_to_that_site_now_A": 1.98, "B_to_that_A": 3.82, "over_the_lowest_form_eV": {"r²SCAN": 0.05}}, {"form": "C", "B": {"height_A": 1.53, "neighbours_A": {"Si": [1.93, 2.12], "W": [2.26, 2.35, 2.41, 2.47]}, "next_atom_beyond_those_A": 2.89, "Voronoi_volume_A3": 11.4, "from_the_nearest_Si_site_A": 0.47, "Bader_charge_e": -1.37}, "emptiest_Si_site_before_it_was_emptied": {"height_A": 0.21, "neighbours_A": {"Si": [2.33, 2.33, 2.53, 2.56, 2.79, 3.0], "W": [2.45, 2.55, 2.67, 2.94]}, "next_atom_beyond_those_A": 3.39, "Voronoi_volume_A3": 13.5}, "nearest_atom_to_that_site_now_A": 1.55, "B_to_that_A": 4.97, "host_atoms_well_off_their_sites": 2, "over_the_lowest_form_eV": {"r²SCAN": 0.4}}, {"form": "D", "B": {"height_A": 1.4, "neighbours_A": {"Si": [1.96, 1.98, 1.98]}, "next_atom_beyond_those_A": 2.37, "Voronoi_volume_A3": 11.4, "from_the_nearest_Si_site_A": 1.32, "Bader_charge_e": -1.99}, "emptiest_Si_site_before_it_was_emptied": {"height_A": 0.21, "neighbours_A": {"Si": [2.33, 2.33, 2.53, 2.56, 2.79, 3.0], "W": [2.45, 2.55, 2.67, 2.94]}, "next_atom_beyond_those_A": 3.39, "Voronoi_volume_A3": 13.5}, "nearest_atom_to_that_site_now_A": 1.62, "B_to_that_A": 5.22, "host_atoms_well_off_their_sites": 2, "over_the_lowest_form_eV": {"r²SCAN": 0.42}}, {"form": "E", "B": {"height_A": 0.67, "neighbours_A": {"Si": [2.25, 2.27, 2.28, 2.35], "W": [2.31, 2.42, 2.6, 2.74]}, "next_atom_beyond_those_A": 2.89, "Voronoi_volume_A3": 11.5, "from_the_nearest_Si_site_A": 0.07, "Bader_charge_e": -0.74}, "emptiest_Si_site_before_it_was_emptied": {"height_A": 0.21, "neighbours_A": {"Si": [2.33, 2.33, 2.53, 2.56, 2.79, 3.0], "W": [2.45, 2.55, 2.67, 2.94]}, "next_atom_beyond_those_A": 3.39, "Voronoi_volume_A3": 13.5}, "nearest_atom_to_that_site_now_A": 2.0, "B_to_that_A": 4.27, "over_the_lowest_form_eV": {"r²SCAN": 0.45}}, {"form": "F", "B": {"height_A": 0.3, "neighbours_A": {"Si": [2.02, 2.07, 2.08, 2.25], "W": [2.36, 2.5]}, "next_atom_beyond_those_A": 2.67, "Voronoi_volume_A3": 11.3, "from_the_nearest_Si_site_A": 1.69, "Bader_charge_e": -1.75}, "emptiest_Si_site_before_it_was_emptied": {"height_A": 0.21, "neighbours_A": {"Si": [2.33, 2.33, 2.53, 2.56, 2.79, 3.0], "W": [2.45, 2.55, 2.67, 2.94]}, "next_atom_beyond_those_A": 3.39, "Voronoi_volume_A3": 13.5}, "nearest_atom_to_that_site_now_A": 1.97, "B_to_that_A": 5.64, "over_the_lowest_form_eV": {"r²SCAN": 0.55}}, {"form": "G", "B": {"height_A": 1.58, "neighbours_A": {"Si": [1.93, 2.11], "W": [2.3, 2.31, 2.39, 2.49]}, "next_atom_beyond_those_A": 2.83, "Voronoi_volume_A3": 11.4, "from_the_nearest_Si_site_A": 0.51, "Bader_charge_e": -1.37}, "emptiest_Si_site_before_it_was_emptied": {"height_A": 1.59, "neighbours_A": {"Si": [2.33, 2.38, 2.54, 2.66, 2.94], "W": [2.55, 2.56, 2.59, 2.62, 2.71]}, "next_atom_beyond_those_A": 3.19, "Voronoi_volume_A3": 13.1}, "nearest_atom_to_that_site_now_A": 1.93, "B_to_that_A": 4.08, "host_atoms_well_off_their_sites": 3, "over_the_lowest_form_eV": {"r²SCAN": 0.89}}, {"form": "H", "B": {"height_A": 1.27, "neighbours_A": {"Si": [2.03, 2.27], "W": [2.32, 2.35, 2.48, 2.56, 2.67]}, "next_atom_beyond_those_A": 2.88, "Voronoi_volume_A3": 12.0, "from_the_nearest_Si_site_A": 0.24, "Bader_charge_e": -1.12}, "emptiest_Si_site_before_it_was_emptied": {"height_A": 0.65, "neighbours_A": {"Si": [2.38, 2.39, 2.52, 2.53, 2.79, 2.94], "W": [2.49, 2.53, 2.62, 2.76]}, "next_atom_beyond_those_A": 3.34, "Voronoi_volume_A3": 13.3}, "nearest_atom_to_that_site_now_A": 2.05, "B_to_that_A": 3.69, "host_atoms_well_off_their_sites": 3, "over_the_lowest_form_eV": {"r²SCAN": 0.9}}, {"form": "I", "B": {"height_A": 0.53, "neighbours_A": {"Si": [2.15, 2.19, 2.32, 2.48], "W": [2.24, 2.36, 2.37]}, "next_atom_beyond_those_A": 3.01, "Voronoi_volume_A3": 11.4, "from_the_nearest_Si_site_A": 0.76, "Bader_charge_e": -0.96}, "emptiest_Si_site_before_it_was_emptied": {"height_A": 2.6, "neighbours_A": {"Si": [2.56, 2.58, 2.58, 2.62, 2.63], "W": [2.58, 2.6, 2.62, 2.62, 2.64]}, "next_atom_beyond_those_A": 3.16, "Voronoi_volume_A3": 13.3}, "nearest_atom_to_that_site_now_A": 1.6, "B_to_that_A": 5.17, "host_atoms_well_off_their_sites": 1, "over_the_lowest_form_eV": {"r²SCAN": 1.0}}, {"form": "J", "B": {"height_A": 0.54, "neighbours_A": {"Si": [2.15, 2.19, 2.52, 2.59], "W": [2.26, 2.29, 2.38]}, "next_atom_beyond_those_A": 2.93, "Voronoi_volume_A3": 11.9, "from_the_nearest_Si_site_A": 0.73, "Bader_charge_e": -0.9}, "emptiest_Si_site_before_it_was_emptied": {"height_A": 3.08, "neighbours_A": {"Si": [2.55, 2.63, 2.63, 2.63, 2.63, 3.08, 3.19, 3.2, 3.21], "W": [2.57, 2.61, 2.62, 2.65, 2.65]}, "next_atom_beyond_those_A": 4.09, "Voronoi_volume_A3": 13.4}, "nearest_atom_to_that_site_now_A": 2.31, "B_to_that_A": 4.23, "over_the_lowest_form_eV": {"r²SCAN": 1.71}}], "main_hops": [{"hop": 1, "between_forms": ["D", "C"], "atoms_that_move_A": [["B", 1.98]], "B_at_the_top": {"height_A": 1.67, "neighbours_A": {"Si": [1.89, 2.18, 2.48, 2.52], "W": [2.07, 2.27]}, "next_atom_beyond_those_A": 3.02, "Voronoi_volume_A3": 11.5, "Bader_charge_e": -1.22}, "top_over_its_two_ends_eV": {"r²SCAN": [0.57, 0.59]}, "top_over_the_lowest_form_eV": {"r²SCAN": 0.99}}, {"hop": 2, "between_forms": ["F", "E"], "atoms_that_move_A": [["B", 1.73]], "B_at_the_top": {"height_A": 0.34, "neighbours_A": {"Si": [2.07, 2.08, 2.09]}, "next_atom_beyond_those_A": 2.44, "Voronoi_volume_A3": 12.4, "Bader_charge_e": -1.35}, "top_over_its_two_ends_eV": {"r²SCAN": [0.61, 0.71]}, "top_over_the_lowest_form_eV": {"r²SCAN": 1.16}}, {"hop": 3, "between_forms": ["one that isn't listed", "H"], "atoms_that_move_A": [["Si", 1.59]], "Si_at_the_top": {"height_A": 0.53, "neighbours_A": {"W": [2.49, 2.5, 2.83, 2.84], "Si": [2.51, 2.76, 2.8]}, "next_atom_beyond_those_A": 3.28, "Voronoi_volume_A3": 16.9, "Bader_charge_e": -0.16}, "top_over_the_lowest_form_eV": {"r²SCAN": 1.22}}, {"hop": 4, "between_forms": ["one that isn't listed", "one that isn't listed"], "atoms_that_move_A": [["Si", 1.79]], "Si_at_the_top": {"height_A": 2.17, "neighbours_A": {"W": [2.42, 2.57, 2.85, 3.04], "Si": [2.43, 2.56, 2.67, 2.73, 3.0, 3.14], "B": [2.94]}, "next_atom_beyond_those_A": 3.46, "Voronoi_volume_A3": 15.5, "Bader_charge_e": 0.08}, "top_over_the_lowest_form_eV": {"r²SCAN": 1.22}}, {"hop": 5, "between_forms": ["H", "G"], "atoms_that_move_A": [["Si", 1.88]], "Si_at_the_top": {"height_A": 1.03, "neighbours_A": {"W": [2.42, 2.47], "Si": [2.49, 2.57, 2.57, 2.66, 2.66]}, "next_atom_beyond_those_A": 3.08, "Voronoi_volume_A3": 15.4, "Bader_charge_e": 0.05}, "top_over_its_two_ends_eV": {"r²SCAN": [0.33, 0.35]}, "top_over_the_lowest_form_eV": {"r²SCAN": 1.24}}, {"hop": 6, "between_forms": ["I", "J"], "atoms_that_move_A": [["Si", 2.4], ["Si", 1.22]], "Si_at_the_top": {"height_A": 2.8, "neighbours_A": {"W": [2.38, 2.44, 2.87], "Si": [2.45, 2.46, 2.69, 2.87, 2.89]}, "next_atom_beyond_those_A": 3.11, "Voronoi_volume_A3": 15.9, "Bader_charge_e": 0.08}, "top_over_its_two_ends_eV": {"r²SCAN": [1.31, 0.6]}, "top_over_the_lowest_form_eV": {"r²SCAN": 2.31}}], "lowest_route_along_[1-10]": {"hops_in_a_repeat": 9, "repeat_A": {"[1-10]": 4.54, "[22-1]": 0.0}, "highest_hop": 5, "migration_barrier_eV": {"r²SCAN": 1.24, "PBEsol": 1.26, "RPBE": 1.19}}, "lowest_route_along_[22-1]": {"hops_in_a_repeat": 22, "repeat_A": {"[1-10]": 2.27, "[22-1]": 5.99}, "highest_hop": 6, "migration_barrier_eV": {"r²SCAN": 2.31, "PBEsol": 2.37, "RPBE": 2.16}}}], "result": {"in the perfect crystal": {"migration_barrier_eV": {"r²SCAN": 0.7, "PBEsol": 0.69, "RPBE": 0.64}}, "along [1-10]": {"migration_barrier_eV": {"r²SCAN": 1.24, "PBEsol": 1.26, "RPBE": 1.19}}, "along [22-1]": {"migration_barrier_eV": {"r²SCAN": 2.31, "PBEsol": 2.37, "RPBE": 2.16}}, "segregation_energy_eV_negative_if_bound": {"r²SCAN": -2.97, "PBEsol": -3.0, "RPBE": -2.73}, "easiest_top_over_the_lowest_state_in_the_perfect_crystal_eV": {"r²SCAN": -1.74, "PBEsol": -1.74, "RPBE": -1.54}, "easiest_direction_less_the_perfect_crystal_eV": {"r²SCAN": 0.54, "PBEsol": 0.57, "RPBE": 0.55}, "agreement": "The methods agree on the sign. In r²SCAN, PBEsol and RPBE the migration barrier is higher along the boundary. They span 0.03 eV, or 5% of the largest.", "with_the_segregation_energy_counted": {"about": "That difference plus the segregation energy is the change in the activation energy of the flux that this defect carries, while it's dilute and in equilibrium with the perfect crystal. A strongly bound one soon fills its sites, and then gains less. Another defect may carry more.", "easiest_direction_less_the_perfect_crystal_eV": {"r²SCAN": -2.43, "PBEsol": -2.42, "RPBE": -2.18}, "agreement": "The methods agree on the sign. In r²SCAN, PBEsol and RPBE that flux has a lower activation energy along the boundary. They span 0.25 eV, or 10% of the largest."}, "log10_rates": {"about": "The common logarithm of (kT/h) exp(−E/kT), per second, with that migration barrier as E. The prefactor is assumed, and entropies and correlation are left out, so it may be off by a few powers of ten. It's for a defect that is already there.", "at_100_C": {"easiest direction": {"r²SCAN": -3.9, "PBEsol": -4.1, "RPBE": -3.2, "spread": 0.9}, "perfect crystal": {"r²SCAN": 3.4, "PBEsol": 3.6, "RPBE": 4.2, "spread": 0.8}}, "at_400_C": {"easiest direction": {"r²SCAN": 3.9, "PBEsol": 3.7, "RPBE": 4.2, "spread": 0.5}, "perfect crystal": {"r²SCAN": 7.9, "PBEsol": 8.0, "RPBE": 8.4, "spread": 0.5}}}}, "structures": {"of": "B in place of Si, with one Si vacancy, at the boundary, relaxed in r²SCAN", "cell_A": [[6.8128, -5.9878, 0.0], [6.8128, 5.9878, 0.0], [0.0, 0.0, 24.0096]], "boundary_at_z_A": 12.0, "symbols": "W W W W W W Si Si Si Si Si Si Si Si Si Si Si Si Si Si Si Si Si Si W W W W W W W W W W W W W W W W W W W W W W W W W W W W W W W W W W W W W W W W W W Si Si Si Si Si Si Si Si Si Si Si Si Si Si Si Si Si Si Si Si Si Si Si Si Si Si Si Si Si Si Si Si Si Si Si Si Si Si Si Si Si Si Si Si Si Si Si Si Si Si Si Si Si Si Si Si Si Si Si Si Si Si Si Si Si Si Si Si Si Si Si Si Si Si Si Si B", "lowest_form_A": [[0.14, 4.98, 0.59], [4.12, 0.9, 22.95], [4.68, 4.98, 0.59], [8.66, 0.9, 22.95], [9.22, 4.98, 0.59], [13.2, 0.9, 22.95], [0.85, 2.56, 0.21], [2.73, 1.5, 1.09], [2.54, 4.21, 1.71], [1.9, 0.11, 22.13], [-0.33, 3.46, 22.42], [2.28, 4.47, 23.36], [5.39, 2.56, 0.21], [7.27, 1.5, 1.09], [7.08, 4.21, 1.71], [6.44, 0.11, 22.13], [4.22, 3.46, 22.42], [6.82, 4.47, 23.36], [9.93, 2.56, 0.21], [11.82, 1.5, 1.09], [11.62, 4.21, 1.71], [10.98, 0.11, 22.13], [8.76, 3.46, 22.42], [11.36, 4.47, 23.36], [0.37, 0.75, 2.12], [2.57, 2.48, 3.58], [0.29, 4.2, 5.07], [-2.0, 5.93, 6.56], [2.54, 1.65, 8.07], [0.24, 3.36, 9.44], [-1.91, 5.11, 11.0], [2.19, 1.04, 12.6], [1.97, 5.16, 14.06], [-0.25, 3.49, 15.56], [1.99, 1.78, 17.05], [4.25, 0.06, 18.52], [-0.32, 4.34, 20.03], [1.98, 2.64, 21.5], [4.91, 0.75, 2.12], [7.11, 2.48, 3.59], [4.84, 4.2, 5.08], [2.55, 5.93, 6.56], [7.07, 1.66, 8.08], [4.75, 3.38, 9.54], [2.56, 5.09, 11.05], [6.78, 0.86, 12.57], [6.52, 5.24, 14.09], [4.29, 3.48, 15.62], [6.54, 1.77, 17.04], [8.79, 0.06, 18.53], [4.23, 4.34, 20.03], [6.52, 2.64, 21.49], [9.45, 0.75, 2.12], [11.65, 2.48, 3.58], [9.37, 4.2, 5.08], [7.08, 5.92, 6.56], [11.61, 1.65, 8.04], [9.32, 3.38, 9.54], [7.02, 5.16, 11.05], [11.32, 0.94, 12.52], [11.06, 5.22, 14.07], [8.84, 3.48, 15.56], [11.07, 1.78, 17.03], [13.34, 0.06, 18.53], [8.77, 4.34, 20.02], [11.06, 2.64, 21.49], [0.27, 3.31, 2.6], [0.32, 5.9, 3.09], [2.57, 5.06, 4.12], [0.29, 1.62, 4.57], [2.55, 0.78, 5.6], [2.55, 3.35, 6.07], [0.27, 2.51, 7.07], [0.26, 5.09, 7.54], [2.52, 4.22, 8.56], [0.27, 0.79, 9.02], [0.27, 5.89, 10.08], [2.41, 2.6, 10.59], [0.09, 1.7, 11.37], [-0.26, 4.38, 12.96], [-0.16, 1.78, 13.68], [2.09, 2.68, 14.55], [2.02, 0.07, 15.05], [-0.27, 0.91, 16.08], [2.01, 4.33, 16.54], [-0.28, 5.21, 17.55], [-0.29, 2.64, 18.02], [1.97, 3.48, 19.05], [1.97, 0.91, 19.53], [-0.3, 1.75, 20.51], [1.93, 5.21, 20.97], [4.82, 3.31, 2.61], [4.86, 5.9, 3.09], [7.11, 5.06, 4.12], [4.83, 1.63, 4.57], [7.09, 0.78, 5.6], [7.09, 3.35, 6.08], [4.81, 2.51, 7.09], [4.81, 5.08, 7.56], [7.06, 4.23, 8.61], [4.79, 0.8, 9.02], [4.76, 5.92, 10.06], [6.97, 2.63, 10.64], [4.64, 1.64, 11.39], [4.8, 4.35, 12.21], [4.42, 1.82, 13.67], [6.58, 2.69, 14.5], [6.56, 0.04, 15.04], [4.28, 0.92, 16.07], [6.55, 4.35, 16.52], [4.26, 5.21, 17.54], [4.26, 2.64, 18.02], [6.51, 3.48, 19.04], [6.51, 0.91, 19.52], [4.24, 1.75, 20.51], [6.47, 5.21, 20.97], [9.36, 3.31, 2.61], [9.4, 5.9, 3.09], [11.65, 5.06, 4.12], [9.37, 1.63, 4.57], [11.64, 0.77, 5.58], [11.64, 3.35, 6.06], [9.35, 2.52, 7.1], [9.34, 5.09, 7.58], [11.6, 4.25, 8.55], [9.33, 0.8, 9.0], [9.32, 5.91, 10.17], [11.66, 2.53, 10.42], [9.06, 1.56, 11.37], [10.52, 3.37, 12.27], [8.63, 4.46, 13.03], [8.89, 1.7, 13.72], [11.15, 2.64, 14.58], [11.08, 0.0, 15.0], [8.82, 0.9, 16.09], [11.09, 4.34, 16.52], [8.8, 5.21, 17.54], [8.79, 2.64, 18.02], [11.05, 3.48, 19.04], [11.06, 0.9, 19.53], [8.78, 1.75, 20.51], [11.02, 5.21, 20.97], [2.19, 3.46, 12.57]], "top_of_the_easiest_route_A": [[0.14, 4.98, 0.59], [4.12, 0.9, 22.95], [4.68, 4.98, 0.59], [8.66, 0.9, 22.95], [9.22, 4.98, 0.59], [13.2, 0.9, 22.95], [0.85, 2.56, 0.21], [2.73, 1.5, 1.09], [2.54, 4.21, 1.71], [1.9, 0.11, 22.13], [-0.33, 3.46, 22.42], [2.28, 4.47, 23.36], [5.39, 2.56, 0.21], [7.27, 1.5, 1.09], [7.08, 4.21, 1.71], [6.44, 0.11, 22.13], [4.22, 3.46, 22.42], [6.82, 4.47, 23.36], [9.93, 2.56, 0.21], [11.82, 1.5, 1.09], [11.62, 4.21, 1.71], [10.98, 0.11, 22.13], [8.76, 3.46, 22.42], [11.36, 4.47, 23.36], [0.38, 0.76, 2.12], [2.58, 2.49, 3.58], [0.32, 4.22, 5.06], [-1.97, 5.94, 6.56], [2.57, 1.68, 8.05], [0.31, 3.45, 9.46], [-1.87, 5.18, 11.0], [2.29, 0.94, 12.61], [1.85, 5.17, 14.11], [-0.3, 3.47, 15.57], [1.96, 1.75, 17.07], [4.22, 0.04, 18.52], [-0.33, 4.33, 20.03], [1.97, 2.63, 21.5], [4.92, 0.76, 2.12], [7.12, 2.49, 3.58], [4.86, 4.22, 5.08], [2.58, 5.95, 6.56], [7.11, 1.7, 8.06], [4.79, 3.41, 9.54], [2.6, 5.12, 11.0], [6.79, 0.84, 12.58], [6.54, 5.22, 14.05], [4.25, 3.44, 15.56], [6.51, 1.76, 17.04], [8.77, 0.04, 18.52], [4.21, 4.33, 20.02], [6.52, 2.63, 21.49], [9.47, 0.76, 2.12], [11.67, 2.49, 3.58], [9.4, 4.21, 5.08], [7.12, 5.94, 6.57], [11.67, 1.67, 8.03], [9.32, 3.4, 9.53], [7.11, 5.19, 11.05], [11.21, 0.9, 12.6], [11.05, 5.14, 14.08], [8.81, 3.46, 15.56], [11.05, 1.74, 17.04], [13.31, 0.05, 18.51], [8.76, 4.33, 20.02], [11.06, 2.63, 21.5], [0.28, 3.32, 2.6], [0.34, 5.91, 3.09], [2.6, 5.08, 4.12], [0.31, 1.64, 4.56], [2.58, 0.79, 5.59], [2.58, 3.38, 6.06], [0.3, 2.52, 7.05], [0.29, 5.12, 7.53], [2.56, 4.26, 8.54], [0.33, 0.85, 9.07], [0.3, 5.99, 10.02], [2.45, 2.52, 10.51], [-0.13, 1.78, 13.4], [0.44, 4.13, 11.85], [1.87, 2.55, 14.67], [1.98, 0.02, 15.05], [-0.32, 0.9, 16.02], [1.98, 4.32, 16.55], [-0.31, 5.18, 17.56], [-0.32, 2.61, 18.03], [1.95, 3.46, 19.06], [1.95, 0.89, 19.54], [-0.32, 1.74, 20.51], [1.92, 5.2, 20.97], [4.83, 3.32, 2.61], [4.88, 5.91, 3.09], [7.14, 5.08, 4.12], [4.85, 1.64, 4.57], [7.12, 0.8, 5.6], [7.13, 3.38, 6.08], [4.85, 2.53, 7.08], [4.85, 5.11, 7.55], [7.12, 4.27, 8.6], [4.82, 0.8, 9.0], [4.81, 5.97, 10.04], [7.01, 2.7, 10.65], [4.72, 1.66, 11.36], [4.99, 4.41, 12.06], [3.06, 3.38, 12.87], [4.51, 1.62, 13.72], [6.58, 2.7, 14.47], [6.5, 0.05, 15.1], [4.23, 0.88, 16.1], [6.51, 4.32, 16.5], [4.24, 5.18, 17.53], [4.23, 2.63, 18.01], [6.49, 3.47, 19.04], [6.49, 0.9, 19.52], [4.23, 1.75, 20.51], [6.46, 5.21, 20.97], [9.37, 3.32, 2.61], [9.42, 5.91, 3.09], [11.68, 5.07, 4.12], [9.4, 1.64, 4.57], [11.67, 0.81, 5.61], [11.66, 3.38, 6.08], [9.39, 2.55, 7.1], [9.38, 5.11, 7.59], [11.61, 4.2, 8.64], [9.43, 0.86, 9.01], [9.35, 5.95, 10.16], [12.7, 2.03, 10.97], [9.05, 1.58, 11.36], [10.58, 3.29, 11.99], [8.72, 4.39, 13.04], [8.89, 1.71, 13.71], [11.14, 2.59, 14.55], [11.08, -0.02, 14.99], [8.79, 0.88, 16.09], [11.05, 4.31, 16.54], [8.77, 5.18, 17.55], [8.77, 2.62, 18.02], [11.03, 3.46, 19.05], [11.04, 0.89, 19.53], [8.77, 1.74, 20.51], [11.0, 5.2, 20.97], [-0.45, 4.61, 13.5]]}, "run_times": ["search for forms and paths on the learned potential PET-MAD, 2 runs (143 atoms): 19 to 6,120 s each on 16 vCPUs (AMD EPYC, Intel Xeon 6975P-C).", "r²SCAN relaxations of forms, paths and saddles in the DFT code, 40 runs (80 to 143 atoms): 148 to 1,618 s each on 8 vCPUs (AMD EPYC, Intel Xeon).", "search for forms and paths on the learned potential PET-MAD, 16 runs (80 to 143 atoms): 3 to 870 s each on 8 vCPUs (AMD EPYC, AMD EPYC 9755, Intel Xeon).", "r²SCAN relaxations of forms, paths and saddles in the DFT code, 8 runs (143 atoms): 13 to 33 s each on one H100.", "force constants on the learned potential PET-MAD, from which DFT's optimiser starts, 7 runs (143 atoms): 48 to 111 s each on 8 vCPUs (AMD EPYC 9755).", "r²SCAN single point, with a search for lower electronic states, in the DFT code, 18 runs (143 to 432 atoms): 23 to 51 s each on one H100.", "PBEsol stresses of the perfect crystal, for its lattice, in the DFT code (3 atoms): 22 s on 16 vCPUs (AMD EPYC).", "PBEsol single point, with a search for lower electronic states, in the DFT code, 7 runs (143 to 432 atoms): 17 to 29 s each on one H100.", "RPBE stresses of the perfect crystal, for its lattice, in the DFT code (3 atoms): 25 s on 16 vCPUs (AMD EPYC).", "RPBE single point, with a search for lower electronic states, in the DFT code, 8 runs (143 to 432 atoms): 17 to 31 s each on one H100.", "r²SCAN single point, with a search for lower electronic states, in the DFT code (144 atoms): 21 s on one H200.", "PBEsol single point, with a search for lower electronic states, in the DFT code (144 atoms): 18 s on one H200.", "r²SCAN single point, with a search for lower electronic states, in the DFT code, 10 runs (80 to 81 atoms): 151 to 387 s each on 8 vCPUs (AMD EPYC, Intel Xeon).", "PBEsol single point, with a search for lower electronic states, in the DFT code, 5 runs (80 to 81 atoms): 87 to 500 s each on 8 vCPUs (AMD EPYC, Intel Xeon).", "RPBE single point, with a search for lower electronic states, in the DFT code, 5 runs (80 to 81 atoms): 119 to 192 s each on 8 vCPUs (AMD EPYC, Intel Xeon).", "r²SCAN relaxation (80 atoms): 29 s on 8 vCPUs (AMD EPYC).", "r²SCAN relaxation (431 atoms): 13 s on one H100."]}